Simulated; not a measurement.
{"material": "amorphous Si₅₅Y₃₅Ta₁₀ oxynitride with 10% N", "family": "silicate, aluminate and oxynitride glasses", "design": {"Al": 0, "Mg": 0, "Sr": 0, "La": 0, "Y": 35, "Sc": 0, "Ta": 10, "Ti": 0, "nitrogen": 10}, "nominal_atomic_percent": {"Si": 19.74, "Y": 12.56, "Ta": 3.59, "O": 57.69, "N": 6.41}, "method": "One small cell of this glass, which a learned potential quenched from the melt. r²SCAN in the DFT code relaxed the atoms without spin, in a cell whose volume the potential had set, and HSE06 was run on the result. A gap lies between a cell's highest filled and lowest empty levels at Γ, so tail and defect states count. The formation energy is from the elements' crystals and O₂ and N₂ molecules, with no correction. The quench is many orders of magnitude faster than any real melt's, and the glass has no hydrogen or pores, so a deposited film may be denser or lighter. This composition may crystallise, unmix or lose nitrogen when it is really melted.", "check_against_measurements": "None of these values has been checked against measurements.", "atoms_in_the_cell": {"N": 5, "O": 47, "Si": 16, "Ta": 3, "Y": 10}, "shows_crystalline_order": false, "formation_energy_ev_per_atom": -3.039, "r2scan_gap_ev": 3.759, "hse06_gap_ev": 4.733, "relaxation": {"converged": true, "steps": 8, "energy_change_ev": -0.145, "largest_force_left_ev_per_angstrom": 0.044}, "structure_from_the_learned_potential": {"cubic_cell_side_angstrom": 10.36, "positions_angstrom": {"N": [[4.448, 0.778, 6.504], [1.669, 4.77, 1.926], [6.085, 6.944, 8.126], [8.522, 0.688, 9.381], [6.12, 9.764, 8.667]], "O": [[6.231, 2.117, 8.9], [9.819, 3.293, 8.846], [6.08, 8.974, 2.446], [3.279, 5.444, 4.093], [9.526, 3.691, 2.368], [6.807, 3.529, 2.211], [8.287, 1.899, 3.8], [3.465, 9.46, 8.475], [3.229, 3.583, 6.712], [7.769, 4.434, 4.28], [1.866, 3.321, 4.425], [0.014, 5.732, 3.859], [5.531, 2.761, 5.449], [5.65, 4.336, 7.859], [2.064, 0.142, 3.919], [8.029, 8.018, 9.851], [7.109, 5.082, 9.978], [3.718, 2.111, 9.013], [4.102, 9.928, 1.375], [5.586, 7.832, 0.189], [5.511, 6.388, 2.437], [5.05, 8.624, 6.401], [8.82, 1.66, 6.446], [9.845, 7.558, 6.256], [1.84, 8.424, 6.544], [8.96, 9.096, 1.943], [8.208, 5.388, 7.619], [0.468, 8.02, 8.75], [1.431, 9.685, 1.344], [5.201, 0.892, 3.481], [0.567, 8.404, 3.568], [1.086, 2.209, 6.674], [9.219, 10.028, 4.566], [8.305, 7.558, 3.795], [0.085, 10.127, 7.103], [3.018, 8.178, 3.106], [9.578, 6.023, 1.233], [6.257, 0.886, 0.806], [4.021, 3.452, 2.68], [6.844, 0.37, 5.382], [1.52, 5.57, 9.609], [6.089, 6.241, 5.505], [0.826, 0.765, 9.375], [3.855, 4.62, 0.143], [3.049, 7.004, 0.642], [1.007, 5.021, 6.376], [3.683, 6.484, 6.82]], "Si": [[6.772, 5.39, 8.403], [0.005, 5.113, 2.368], [5.21, 7.002, 6.624], [5.501, 0.091, 2.077], [6.858, 0.743, 9.511], [8.341, 0.933, 5.101], [2.514, 5.384, 0.537], [1.706, 3.609, 6.074], [1.808, 9.308, 2.886], [6.519, 8.166, 9.235], [4.805, 9.769, 7.529], [8.129, 3.356, 3.13], [9.309, 8.799, 3.51], [5.47, 1.167, 5.091], [0.305, 8.544, 7.189], [2.684, 4.159, 3.24]], "Ta": [[9.808, 1.566, 8.176], [4.682, 2.699, 7.514], [4.451, 7.792, 1.804]], "Y": [[5.601, 3.496, 0.43], [7.574, 7.227, 1.652], [2.022, 0.34, 5.99], [9.672, 5.344, 9.338], [1.707, 6.687, 5.013], [5.479, 4.639, 4.005], [8.515, 6.06, 5.458], [2.784, 0.482, 10.131], [2.648, 7.251, 8.536], [9.873, 9.462, 10.347]]}}, "structure_relaxed_by_dft": {"cubic_cell_side_angstrom": 10.36, "positions_angstrom": {"N": [[4.472, 0.787, 6.513], [1.671, 4.79, 1.929], [6.051, 6.95, 8.16], [8.507, 0.681, 9.354], [6.106, 9.763, 8.698]], "O": [[6.219, 2.137, 8.947], [9.805, 3.268, 8.858], [6.06, 8.959, 2.485], [3.278, 5.409, 4.107], [9.517, 3.715, 2.375], [6.796, 3.531, 2.251], [8.28, 1.914, 3.813], [3.463, 9.44, 8.477], [3.25, 3.541, 6.627], [7.773, 4.452, 4.302], [1.858, 3.295, 4.382], [0.015, 5.736, 3.871], [5.564, 2.748, 5.444], [5.629, 4.343, 7.869], [2.116, 0.13, 3.898], [8.034, 8.036, 9.865], [7.09, 5.073, 9.991], [3.681, 2.068, 8.943], [4.113, 9.944, 1.37], [5.633, 7.833, 0.231], [5.481, 6.398, 2.457], [5.054, 8.628, 6.411], [8.805, 1.681, 6.47], [9.831, 7.558, 6.288], [1.843, 8.415, 6.519], [8.951, 9.133, 1.956], [8.186, 5.406, 7.654], [0.482, 8.06, 8.735], [1.433, 9.674, 1.332], [5.226, 0.904, 3.481], [0.567, 8.413, 3.548], [1.077, 2.229, 6.666], [9.255, 10.059, 4.564], [8.323, 7.589, 3.805], [0.091, 10.142, 7.074], [3.013, 8.153, 3.059], [9.568, 6.032, 1.24], [6.294, 0.878, 0.841], [4.029, 3.462, 2.641], [6.877, 0.351, 5.385], [1.484, 5.569, 9.609], [6.093, 6.252, 5.525], [0.804, 0.739, 9.355], [3.802, 4.545, 0.093], [3.109, 6.961, 0.585], [1.058, 5.021, 6.343], [3.685, 6.482, 6.808]], "Si": [[6.751, 5.391, 8.422], [0.005, 5.129, 2.377], [5.207, 7.01, 6.636], [5.507, 0.078, 2.089], [6.838, 0.756, 9.525], [8.363, 0.944, 5.109], [2.498, 5.355, 0.511], [1.704, 3.591, 6.023], [1.81, 9.303, 2.874], [6.518, 8.175, 9.254], [4.806, 9.774, 7.537], [8.136, 3.376, 3.152], [9.32, 8.828, 3.516], [5.51, 1.154, 5.096], [0.32, 8.558, 7.171], [2.692, 4.15, 3.224]], "Ta": [[9.799, 1.557, 8.181], [4.667, 2.716, 7.496], [4.454, 7.783, 1.795]], "Y": [[5.594, 3.499, 0.465], [7.597, 7.27, 1.671], [2.025, 0.352, 5.976], [9.628, 5.31, 9.377], [1.716, 6.683, 5.003], [5.482, 4.61, 4.027], [8.499, 6.084, 5.47], [2.765, 0.462, 10.115], [2.628, 7.229, 8.52], [9.863, 9.478, 10.345]]}}, "run_times": ["a learned potential's quench at 7 K/ps in LAMMPS, 4 melts to a run, 4 runs (398 to 401 atoms): 3,044 to 3,088 s each on 4 vCPUs (Intel Xeon).", "a learned potential's quench of 6 small cells in LAMMPS (81 atoms): 269 s on 4 vCPUs (AMD EPYC).", "r²SCAN relaxation, 6 runs (78 to 81 atoms): 27 to 185 s each on 16 vCPUs (AMD EPYC, Intel Xeon).", "r²SCAN single point, 6 runs (78 to 81 atoms): 11 to 15 s each on 16 vCPUs (Intel Xeon).", "HSE06 single point, 6 runs (78 to 81 atoms): 28 to 38 s each on 16 vCPUs (Intel Xeon)."]}